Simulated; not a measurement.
{"formula": "Ba3SrIrO6", "space_group": "R-3c", "property": "infrared spectrum", "method": {"name": "PBEsol+U (U = 2.5 eV on Ir), from the harmonic vibrations at Γ and the Born charges", "program": "dft", "known_error": "In our tests of r²SCAN on 200 measured infrared and Raman lines of 41 crystals, half of the frequencies were within 1.6% and nine in ten within 7%, soft ones worst, but no intensity was compared with a measurement; none of those tests was on a magnet or was in PBEsol+U."}, "notes": ["By symmetry, the optical modes are 4A1g + 10Eg, seen in Raman spectra alone; 6A2u + 11Eu, seen in infrared spectra alone; and 5A1u + 6A2g, seen in neither.", "Only a few kinds of bond are examined in naming a mode's motion, so it may also stretch others.", "The magnetic order has less symmetry than the atoms, and the modes are averaged over its domains, so any splitting that it causes is left out.", "The lines are at their harmonic, transverse frequencies. Stability away from Γ wasn't calculated. Intensities are areas, averaged over directions and for a mole of the formula as it's written. A relative one has the largest as 100, and is null where symmetry forbids the line. Brackets give the direction of the field that is absorbed. Only the main shares of the kinetic energy are given.", "The values leave out spin–orbit coupling.", "The remaining notes are on the crystal's structure and ground state.", "The magnetic orders were compared without spin–orbit coupling, which is strong on Ir, and can change which is lowest.", "r²SCAN can choose the wrong magnetic order, or give one to a crystal that really has none."], "caution": "Some of these results are doubtful; see the notes after them.", "structure": {"cell": {"a": 10.271, "c": 12.127}, "sites": [["Ba", "18e", 0.3638, 0, 0.25], ["Sr", "6a", 0, 0, 0.25], ["Ir", "6b", 0, 0, 0], ["O", "36f", 0.0198, 0.1721, 0.4]], "relaxed_in": "r²SCAN", "starting_structure": "a guess, made by putting other elements into another crystal's structure, and relaxing or resizing it with learned potentials"}, "values": {"infrared_active_lines": 17, "strongest_line_cm-1": null}, "ground_state": {"method": "r²SCAN", "program": "dft", "energy_above_hull_meV_per_atom": 0, "magnetic_order": "ferromagnetic", "kind_of_order_is_decided_in_this_method": false}, "notes_on_the_results": {"notes": ["Those differ slightly, which adds to the error of any difference between the runs, and can by itself fail a check.", "In r²SCAN the gap is under 0.3 eV, so the crystal was relaxed again in PBEsol+U, with a U of 2.5 eV on Ir. These results are for that crystal, and the structure that is given is the one from which it began. The new cell is 2.8% smaller, and its gap on the k-mesh is 0.28 eV. In PBEsol+U the least direct gap is only 0.28 eV, under our limit of 0.3 eV, below which the response to a field may not be converged. So the spectrum's numbers are only as calculated, and none but the number of lines counts as a value.", "The Born charges, as means over directions and each element's atoms, are 2.89 for Ba, 2.51 for Sr, 2.71 for Ir and −2.32 for O. A line's dipole needn't follow from the mean Born charges, since their principal values run from 2.25 to 3.63 for Ba, from 1.67 to 4.18 for Sr and from −3.39 to −1.76 for O.", "The remaining notes are on the crystal's structure and ground state.", "The magnetic order is undecided, since the lowest states are too close to rank with confidence.", "A distortion to a lower symmetry strains the crystal by up to 0.7% and shifts atoms by up to 0.04 Å, which is averaged out in the structure that is given.", "Without a U, the gap in r²SCAN of a compound with moments on an open d shell can be several times too narrow."]}, "run_times": {"this_property": ["PBEsol+U single point, 8 runs (22 atoms, spin-polarised): from 15 s (16 k-points, light settings) to 42 s (32 k-points) on 4 vCPUs (AMD EPYC), summing to 3.0 min.", "PBEsol+U single point (22 atoms, 128 k-points, spin-polarised): 20 s on 16 vCPUs (AMD EPYC).", "PBEsol+U search for the lowest filling of the orbitals, 2 runs (22 atoms, 8 k-points, spin-polarised, light settings): 17 s to 2.5 min each on 4 vCPUs (AMD EPYC).", "PBEsol+U single point, 2 runs (22 atoms, spin-polarised): 23 s (16 k-points, light settings) and 53 s (32 k-points) on 4 vCPUs (AMD EPYC).", "PBEsol+U relaxation, 2 runs (22 atoms, spin-polarised): 23 s (108 k-points, 2 steps) and 30 s (48 k-points, 9 steps) on 16 vCPUs (AMD EPYC).", "PBEsol+U single point with band energies, 2 runs (22 atoms, 108 k-points, spin-polarised): 16 s (bands at 5 k-points) and 40 s (bands at 114 k-points) on 16 vCPUs (AMD EPYC).", "PBEsol+U DFPT Γ-point phonons, permittivity and Born charges with their ground state (22 atoms, 108 k-points, further k-points of its own for the field's response, spin-polarised): 6.8 min on 16 vCPUs (AMD EPYC).", "Together these used 2.8 vCPU-hours."]}}